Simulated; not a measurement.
{"subject": "Segregation of Ni to the Σ11 (113)[1-10] symmetric tilt boundary of Cu (fcc)", "series": ["Guests at the Σ11 (113)[1-10] symmetric tilt boundary of Cu (fcc), in which the guest changes", "Ni at the grain boundaries of Cu (fcc), in which the boundary changes", "Ni at the Σ11 (113)[1-10] symmetric tilt boundary of fcc metals, in which the host changes"], "method": "Plane-wave PAW r²SCAN, at a cutoff of 480 eV, with no spin–orbit coupling, zero-point energy or entropy. The periodic cell has 176 sites and one guest for every 0.85 nm² of the boundary, 9.8 Å from its images. Its size is fixed, and its second boundary, whose atoms are held, is 12.0 Å away. The learned potential PET-MAD proposed forms at the boundary from 19 starts. r²SCAN relaxed 4 of those forms, mostly the likeliest to be lowest. The perfect crystal, in a cell of 108 sites, was searched likewise. The starts had the guest both on sites and in holes, and an atom that it replaces goes to the perfect crystal. A guest beside a vacancy wasn't tried, and a large one may lie lower there. Relaxations ran to 0.015 eV/Å, looser than the program's default, on 4 k-points with a Gaussian smearing of 0.25 eV. Each energy is a single point on 30 k-points, at a smearing of 0.15 eV, with a search for lower electronic states, extrapolated to no smearing. In those the program solves a few k-points and interpolates to the rest, which isn't its default, and the search's trials take a coarser mesh. The other cells' meshes are about as dense. The other methods are such single points on r²SCAN's lowest structures, scaled to their own volume of Cu: PBEsol (360 eV, lengths × 0.9964) and RPBE (360 eV, lengths × 1.0269). Neighbours are an element's atoms up to 1.25 times as far as its nearest. A segregation energy is a form's energy less that of the guest's lowest form in the perfect crystal, so a negative one means that the boundary binds it. Whether the guest would dissolve or precipitate isn't tested.", "known_errors": "In our tests on 14 cases in metals, twice the area moved the lowest segregation energy by 0.04 eV on average (6% of the mean size, and at most 0.20 eV), and the change in the work of separation by 0.05 eV on average (5% of the mean size, and at most 0.39 eV). Harder searches on other potentials found a form over 0.05 eV lower, in the bulk or at the boundary, in none of 40 random cases, and on the faces in 1 of 40.", "lab_check": "This sort missed its lab check, of segregation energies in metals. Differences between guests' enthalpies in one metal were off by 0.43 eV, or 139% of their measured size. The median of three of our higher-energy boundaries stood for a polycrystal. Ours is the lowest site's energy at 0 K, while a measurement is made hot, and averages over many sites.", "clean_boundary": {"method": "r²SCAN", "crystal": "fcc", "sigma": 11, "disorientation_deg": 50.48, "energy_J_m2": 0.348, "excess_volume_A": 0.14, "work_of_separation_J_m2": 3.36, "roomiest_hole_radius_A": 1.92, "roomiest_hole_radius_in_the_bulk_A": 1.79, "repeat_in_coincidence_cells": 1, "found_by": "A search of 2,376 trials on interatomic potentials, ranked by the learned PET-MAD, varied the grains' slide, the boundary's number of atoms and its repeat, at the crystal's composition. r²SCAN relaxed the lowest candidates, and this is the lowest of those that ended soundly, or the simplest that ties with it."}, "in_the_perfect_crystal": [{"form": "in place of Cu", "r²SCAN": {"site_without_the_guest": {"neighbours": "12 Cu at a mean 2.53 Å", "Voronoi_volume_A3": 11.4}, "guest_to_neighbours_A": {"Cu": [2.51, 2.51, 2.52, 2.52, 2.52, 2.52, 2.52, 2.52, 2.52, 2.52, 2.52, 2.52]}, "guest_Voronoi_volume_A3": 11.3, "largest_move_of_the_host_A": 0.01, "guest_Bader_charge_e": -0.08}}], "at_the_boundary": [{"form": "in place of Cu, 3.3 Å from the plane (the tightest site)", "such_places_per_nm2": 18.87, "r²SCAN": {"site_without_the_guest": {"neighbours": "12 Cu at a mean 2.52 Å", "Voronoi_volume_A3": 11.4}, "guest_to_neighbours_A": {"Cu": [2.49, 2.5, 2.5, 2.5, 2.5, 2.51, 2.51, 2.52, 2.52, 2.53, 2.53, 2.54]}, "guest_Voronoi_volume_A3": 11.2, "largest_move_of_the_host_A": 0.04, "guest_Bader_charge_e": -0.08, "segregation_energy_eV": 0.02}}, {"form": "in place of Cu, 2.2 Å from the plane", "such_places_per_nm2": 18.87, "r²SCAN": {"site_without_the_guest": {"neighbours": "12 Cu at a mean 2.53 Å", "Voronoi_volume_A3": 11.5}, "guest_to_neighbours_A": {"Cu": [2.48, 2.49, 2.49, 2.52, 2.52, 2.52, 2.53, 2.53, 2.53, 2.54, 2.55, 2.56]}, "guest_Voronoi_volume_A3": 11.3, "largest_move_of_the_host_A": 0.05, "guest_Bader_charge_e": -0.09, "segregation_energy_eV": 0.04}}, {"form": "in place of Cu, 1.2 Å from the plane", "such_places_per_nm2": 18.87, "r²SCAN": {"site_without_the_guest": {"neighbours": "11 Cu at a mean 2.52 Å", "Voronoi_volume_A3": 11.8}, "guest_to_neighbours_A": {"Cu": [2.38, 2.47, 2.49, 2.49, 2.49, 2.49, 2.51, 2.52, 2.55, 2.57, 2.58]}, "guest_Voronoi_volume_A3": 11.6, "largest_move_of_the_host_A": 0.04, "guest_Bader_charge_e": -0.08, "segregation_energy_eV": 0.08}}, {"form": "in place of Cu, on the plane (the roomiest site)", "such_places_per_nm2": 9.43, "r²SCAN": {"site_without_the_guest": {"neighbours": "12 Cu at a mean 2.57 Å", "Voronoi_volume_A3": 12.1}, "guest_to_neighbours_A": {"Cu": [2.51, 2.52, 2.55, 2.55, 2.55, 2.55, 2.55, 2.55, 2.57, 2.58, 2.58, 2.59]}, "guest_Voronoi_volume_A3": 11.9, "largest_move_of_the_host_A": 0.05, "guest_Bader_charge_e": -0.07, "segregation_energy_eV": 0.1}}], "lowest_form": {"segregation_energy_eV": {"r²SCAN": 0.02, "PBEsol": 0.02, "RPBE": 0.02}, "agreement": "In r²SCAN, PBEsol and RPBE the value is within 0.05 eV of zero."}, "cohesion": {"method": "The cell is parted at the weakest cut that was found for the clean boundary (others may be as weak) by 13 Å of vacuum, with a dipole correction, and relaxed. The change in the work of separation is the guest's energy on the faces less that in its lowest form at the boundary (Rice and Wang's measure), so a positive one strengthens it and a negative one embrittles it. This is ideal brittle parting, with no plasticity, and it matters only as far as the guest gathers there. r²SCAN relaxed 3 of the potential's forms on the faces.", "lab_check": "This sort passed its lab check, of the sign of a guest's effect on cohesion in metals. Most of those measurements are loose, and the size of the change is unchecked.", "with_the_guest_in_its_lowest_form_on_or_just_under_either_face": {"form": "in place of Cu, 2.1 Å beneath the outermost plane of a face", "r²SCAN": {"site_without_the_guest": {"neighbours": "12 Cu at a mean 2.52 Å", "Voronoi_volume_A3": 11.3}, "guest_to_neighbours_A": {"Cu": [2.42, 2.42, 2.5, 2.51, 2.51, 2.51, 2.52, 2.52, 2.52, 2.53, 2.53, 2.56]}, "guest_Voronoi_volume_A3": 11.1, "largest_move_of_the_host_A": 0.05, "guest_Bader_charge_e": -0.07, "change_in_work_function_eV": -0.01, "segregation_energy_eV": -0.01}, "change_in_work_of_separation_eV_per_guest": {"r²SCAN": -0.03, "PBEsol": -0.03, "RPBE": -0.03}, "at_this_coverage": {"r²SCAN": {"J_m2": -0.01, "percent_of_the_clean_work": -0.2}}, "agreement": "In r²SCAN, PBEsol and RPBE the value is within 0.05 eV of zero."}, "with_the_guest_left_where_that_cut_finds_it": "the same form"}, "structure": {"about": "The lowest form at the boundary, relaxed in r²SCAN, in Å, from the guest outwards. The boundary is normal to z.", "cell": [[5.057, -8.386, 0.0], [5.057, 8.386, 0.0], [0.0, 0.0, 24.006]], "atoms": "Ni 0.00 0.00 0.00; Cu -1.25 0.37 2.12; Cu 1.26 0.37 2.12; Cu 0.00 -2.27 -1.04; Cu 1.25 -0.38 -2.13; Cu 1.25 1.90 -1.04; Cu -1.26 1.90 -1.04; Cu -1.27 -0.38 -2.13; Cu 2.52 0.00 0.00; Cu -2.52 0.00 0.00; Cu -1.26 -1.89 1.12; Cu 1.26 -1.89 1.12; Cu 0.00 2.28 1.12; Cu -0.01 1.53 -3.20; Cu 2.52 -2.28 -1.05; Cu -2.53 -2.28 -1.05; Cu -2.53 2.29 1.12; Cu 2.53 2.29 1.12; Cu 0.01 -1.55 3.33; Cu 2.51 1.53 -3.20; Cu 1.25 -2.66 -3.20; Cu -1.28 -2.66 -3.20; Cu -3.79 0.37 2.13; Cu -2.54 1.53 -3.20; Cu 3.78 -0.38 -2.14; Cu -0.01 -0.76 -4.30; Cu 3.79 0.37 2.13; Cu 3.79 1.91 -1.04; Cu 0.00 -3.82 2.13; Cu -0.01 3.81 -2.14; Cu -3.79 1.91 -1.04; Cu 1.26 4.19 0.00; Cu 1.26 -4.19 0.00; Cu -1.27 4.19 0.00; Cu -1.27 -4.19 0.00; Cu -3.80 -0.38 -2.14; Cu -3.79 -1.90 1.12; Cu 3.79 -1.90 1.12; Cu -1.26 2.65 3.32; Cu 1.27 2.65 3.32; Cu -2.52 -1.54 3.32; Cu 2.54 -1.55 3.32; Cu -1.26 0.37 4.52; Cu 1.27 0.37 4.52; Cu 0.00 4.56 2.13; Cu 2.51 -0.76 -4.30; Cu 2.52 3.81 -2.14; Cu -2.52 -3.82 2.13; Cu -0.01 -4.57 -2.14; Cu 2.53 -3.82 2.13; Cu -2.54 -0.76 -4.30; Cu -2.53 3.81 -2.14; Cu 5.06 0.00 0.00; Cu 1.25 1.15 -5.35; Cu -1.28 1.15 -5.35; Cu 1.25 3.43 -4.30; Cu -1.28 3.43 -4.30; Cu -3.78 0.37 4.52; Cu 3.80 0.37 4.52; Cu 0.01 -3.82 4.52; Cu -1.26 -1.90 5.53; Cu 1.27 -1.90 5.53; Cu 0.01 2.29 5.53; Cu -0.02 -3.04 -5.35; Cu -0.01 6.10 -1.05; Cu 0.00 -6.09 1.12; Cu 0.01 4.56 4.52; Cu -2.52 -3.82 4.52; Cu 2.54 -3.82 4.52; Cu -2.52 2.29 5.53; Cu 2.53 2.29 5.53; Cu 3.77 1.15 -5.35; Cu 2.51 -3.04 -5.35; Cu 0.00 0.00 6.65; Cu -2.55 -3.04 -5.35; Cu -3.81 1.15 -5.35; Cu 1.25 5.72 -3.20; Cu -1.28 5.72 -3.20; Cu 1.25 -4.96 -4.30; Cu -1.28 -4.96 -4.30; Cu 1.24 -1.14 -6.47; Cu -1.28 -1.14 -6.47; Cu -1.26 -5.74 3.32; Cu 1.27 -5.74 3.32; Cu -3.79 -1.90 5.53; Cu 3.80 -1.90 5.53; Cu -2.53 0.00 6.65; Cu 2.53 0.00 6.65; Cu -0.02 3.05 -6.47; Cu -0.02 0.78 -7.48; Cu -0.02 5.34 -5.35; Cu -0.01 -6.86 -3.20; Cu 3.77 -1.14 -6.47; Cu 2.51 3.05 -6.47; Cu -2.55 3.05 -6.47; Cu -3.81 -1.14 -6.47; Cu 0.01 6.84 3.32; Cu 2.51 0.78 -7.48; Cu -2.55 0.78 -7.48; Cu -1.26 -4.19 6.65; Cu 1.27 -4.19 6.65; Cu -1.26 4.19 6.65; Cu 1.27 4.19 6.65; Cu 0.00 -2.28 7.70; Cu 1.26 1.91 7.70; Cu -1.27 1.91 7.70; Cu 0.01 -6.09 5.53; Cu 1.24 -3.42 -7.48; Cu -1.29 -3.42 -7.48; Cu -5.05 0.00 6.65; Cu -0.02 -5.33 -6.47; Cu 2.53 -2.28 7.70; Cu -2.53 -2.28 7.70; Cu -0.01 7.62 -4.30; Cu 3.79 1.91 7.70; Cu -3.79 1.91 7.70; Cu -0.02 -1.50 -8.68; Cu 1.26 -0.38 8.80; Cu -1.27 -0.38 8.80; Cu 1.24 4.97 -7.48; Cu -1.29 4.97 -7.48; Cu 2.51 -1.50 -8.68; Cu -2.55 -1.50 -8.68; Cu 1.24 2.70 -8.68; Cu -1.29 2.70 -8.68; Cu 3.79 -0.38 8.80; Cu -0.01 3.81 8.80; Cu -3.80 -0.38 8.80; Cu 0.00 6.11 7.70; Cu -0.02 0.78 -9.87; Cu -0.01 -4.57 8.80; Cu 2.52 3.81 8.80; Cu -2.53 3.81 8.80; Cu -0.01 1.53 9.86; Cu 2.51 0.78 -9.87; Cu -2.55 0.78 -9.87; Cu 1.25 -2.66 9.86; Cu 2.52 1.53 9.86; Cu -1.27 -2.66 9.86; Cu -2.54 1.53 9.86; Cu 1.24 -5.69 -8.68; Cu -1.29 -5.69 -8.68; Cu 1.24 -3.42 -9.87; Cu -1.29 -3.42 -9.87; Cu -0.02 -7.61 -7.48; Cu -0.01 -0.76 10.96; Cu 1.24 -1.14 -10.88; Cu -1.28 -1.14 -10.88; Cu -0.02 6.89 -8.68; Cu 1.24 4.97 -9.87; Cu -1.29 4.97 -9.87; Cu 2.52 -0.76 10.96; Cu -2.54 -0.76 10.96; Cu -0.02 3.05 -10.88; Cu 1.26 5.72 9.86; Cu -1.27 5.72 9.86; Cu 1.25 3.43 10.96; Cu -1.28 3.43 10.96; Cu 3.77 -1.14 -10.88; Cu 2.51 3.05 -10.88; Cu -2.55 3.05 -10.88; Cu -3.81 -1.14 -10.88; Cu -0.01 -6.86 9.85; Cu 1.25 -4.95 10.96; Cu -1.28 -4.96 10.96; Cu -0.02 -5.33 -10.88; Cu 1.25 1.15 12.00; Cu -1.28 1.15 12.00; Cu -0.02 -3.04 12.00; Cu -0.02 -7.61 -9.87; Cu 2.51 -3.04 12.00; Cu 3.78 1.15 12.00; Cu -2.55 -3.04 12.00; Cu -3.81 1.15 12.00; Cu -0.02 5.34 12.00; Cu -0.01 7.62 10.96"}, "run_times": ["relaxations with the learned potential PET-MAD, which propose the guest's sites, 3 runs (108 to 176 atoms): 90 to 297 s each on 16 vCPUs (AMD EPYC, Intel Xeon).", "r²SCAN relaxation, 5 runs (108 to 176 atoms): 104 to 298 s each on 8 vCPUs (AMD EPYC).", "r²SCAN single point, with a search for lower electronic states, in the DFT code, 7 runs (108 to 176 atoms): 27 to 90 s each on one H200.", "PBEsol stresses of the perfect crystal, for its lattice, in the DFT code (1 atoms): 4 s on 16 vCPUs (AMD EPYC).", "PBEsol single point, with a search for lower electronic states, in the DFT code, 2 runs (108 atoms): 322 to 393 s each on 8 vCPUs (AMD EPYC).", "RPBE stresses of the perfect crystal, for its lattice, in the DFT code (1 atoms): 5 s on 16 vCPUs (AMD EPYC).", "RPBE single point, with a search for lower electronic states, in the DFT code, 2 runs (108 atoms): 355 to 446 s each on 8 vCPUs (AMD EPYC).", "r²SCAN relaxation, 8 runs (176 atoms): 13 to 24 s each on one H200.", "r²SCAN single point, with a search for lower electronic states, in the DFT code (176 atoms): 767 s on 16 vCPUs (AMD EPYC).", "r²SCAN single point, with a search for lower electronic states, in the DFT code, 2 runs (176 atoms): 45 to 62 s each on one H100.", "PBEsol single point, with a search for lower electronic states, in the DFT code (176 atoms): 38 s on one H100.", "PBEsol single point, with a search for lower electronic states, in the DFT code, 3 runs (176 atoms): 31 to 37 s each on one H200.", "RPBE single point, with a search for lower electronic states, in the DFT code, 3 runs (176 atoms): 29 to 40 s each on one H200.", "RPBE single point, with a search for lower electronic states, in the DFT code (176 atoms): 560 s on 16 vCPUs (AMD EPYC).", "r²SCAN relaxation (176 atoms): 185 s on 16 vCPUs (AMD EPYC).", "r²SCAN relaxation (176 atoms): 21 s on one H100."]}